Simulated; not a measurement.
{"material": "I4/mcm Ta₂Ni(110) on P4/mmm Ca₃BN₃(110)", "family": "metals on semiconductors and insulators", "design": {"substrate": "Ca3BN3", "film": "Ta2Ni", "fit": 1}, "method": "One abrupt interface between two stoichiometric slabs in vacuum, at 0 K, with the film strained to the substrate. Indices are on the axes of each space group's standard setting. Each crystal was relaxed beforehand in r²SCAN+rVV10 in VASP. The learned potential PET-MAD ranked its faces and endings, and with D3 chose the arrangement, and but for magnetic metals and some other magnets set the film's thinning and inner displacements and each slab's far face, which DFT holds as they are. r²SCAN+rVV10 in our DFT code (PAW, 480 eV, dipole correction) relaxed up to 6 Å on each side of the interface, and the same atoms of each slab alone, for up to three pairs of endings. The values are those of the pair with the highest work of separation less the cost of its two cuts, which is the potential's less what the bare slabs gain in DFT. Band edges are those of the unstrained bulk crystals in HSE06, plus any spin–orbit shift from r²SCAN in VASP, lined up by the atoms' potentials in each slab's middle, and followed to the interface along any field there.", "check_against_measurements": {"summary": "The barriers were compared with published measurements on 249 pairs, whatever face was measured and with a pair's two barriers related by its measured gap, and were 0.45 eV off for electrons and 0.53 for holes (root mean square), with the largest misses on wide gaps. Their differences between two substrates under one metal beat predicting none, though for electrons only narrowly without the gaps of over 5 eV, but those between two metals on one substrate didn't: they were 0.44 eV off against 0.38, though 70% of those measured at 0.2 eV or more had the right sign. The works were compared with those of 62 pairs, mostly from liquid drops on ceramics or glass and then raised by 28% (the median by which the solid metals' calculated surface energies exceed their liquids' measured surface tensions), and were 0.76 J/m² too high on average, most of all on nitrides, SiC and diamond, and their differences were worse than predicting none (1.04 against 0.54 J/m²). The dipole is unchecked. Where two metals' barriers were calculated to differ by 0.65 eV or more, the measured difference was typically a third of that, so a ranking of metals is the calculation's, and may not hold in real contacts. The 25 electron barriers that were calculated at 0.6 eV or less, with 1.5 eV or more for holes, were 0.5 eV too low on average. About a fifth of the library was added after this comparison: most of its magnets, ordered alloys and semimetals, every crystal of over 24 atoms, and those with Pr, Nd or a noble gas. Eleven electron barriers with those metals, seven of them Cr's, were then 0.77 eV off, or 0.43 without Cr on BN, which was 2.2 eV too low. Three more were stopped unfinished.", "properties": {"electron barrier": {"bar": "missed, with an error in a change of substrate of 0.63 eV, against a bar of 0.40 and 1.31 for predicting no change", "least_change_taken_as_resolved": "0.65 eV"}, "hole barrier": {"bar": "missed, with an error in a change of substrate of 0.80 eV, against a bar of 0.40 and 1.71 for predicting no change", "least_change_taken_as_resolved": "0.8 eV"}}, "failed": {"a barrier's change between two metals on one substrate": "an error of 0.44 eV, against a bar of 0.40 and 0.38 for predicting no change", "work of separation": "an error in a change of 1.04 J/m², against a bar of 0.45 and 0.54 for predicting no change"}}, "known_limit": "Against measurements of liquid metals on crystals with a gap, this method's works of separation did worse than predicting no change. They are those of ideal, clean faces, and can be many times the measured ones, above all on diamond, SiC and nitrides.", "warnings": ["Nothing tests how far the two crystals would react in time, or whether this interface could be grown. Other faces, endings or oxygen contents can give very different values."], "caution": "Some of these results are doubtful; see the notes after them.", "substrate": {"formula": "Ca3BN3", "space_group": "P4/mmm", "lattice_lengths_A": [3.545, 3.545, 8.099], "face": "(110)", "cells_in_the_ending": 1, "outer_planes_before_relaxing": "Ca₃BN₃, Ca₃BN₃ at 2.5 Å", "on_the_relaxed_bare_face": "each element's outermost atom lies at a depth of 0.0 Å for Ca, 0.0 Å for B and 0.1 Å for N", "hse06_gap_eV": 1.29, "r2scan_rvv10_gap_without_spin_orbit_coupling_eV": 0.79, "spin_orbit_coupling_included": false, "bare_ionisation_energy_eV": 2.98, "bare_electron_affinity_eV": 1.68}, "film": {"formula": "Ta2Ni", "space_group": "I4/mcm", "lattice_lengths_A": [6.167, 6.167, 4.831], "face": "(110)", "cells_in_the_ending": 1, "outer_planes_before_relaxing": "Ta₂, Ta at 1.4 Å, Ni₂ at 2.2 Å, Ta at 3.0 Å", "on_the_relaxed_bare_face": "each element's outermost atom lies at a depth of 0.0 Å for Ta and 2.1 Å for Ni", "note": "The lattice lengths are the unstrained crystal's, and the bare levels the strained film's.", "bare_work_function_eV": 3.99}, "fit": "2 cells of Ta₂Ni(110) on 1 of Ca₃BN₃(110), with [1-1-1] along [1-10], in 40.6 Å² and 99 atoms; the film is strained by +1.2% and −4.8% in the plane and +2.4% along its normal", "values": {"electron_barrier_eV": -0.15, "hole_barrier_eV": 1.44, "work_of_separation_J_per_m2": 2.88, "shortest_distance_across_A": 2.19, "interface_dipole_eV": 2.46}, "standard_errors": {"electron_barrier_eV": 0.2, "hole_barrier_eV": 0.2, "interface_dipole_eV": 0.2}, "definitions": {"electron_barrier_eV": "The substrate's conduction edge less the Fermi level.", "hole_barrier_eV": "The Fermi level less the substrate's valence edge.", "work_of_separation_J_per_m2": "The energy to part the interface into two relaxed slabs, with the film still strained.", "shortest_distance_across_A": "The shortest distance between an atom of the substrate and one of the film.", "interface_dipole_eV": "How far joining raises the film's levels against the substrate's, from where a common vacuum level puts them.", "standard_errors": "Rough allowances for tied endings, a field in a slab, charge in r²SCAN's bands or a semimetal's gap on the k-mesh. They aren't statistical, and leave out the method's own error."}, "search": ["the learned potential PET-MAD, with D3's dispersion, relaxed 30 placings of 3 pairs of endings, and has a work of separation of 3.31 J/m² for this one", "Ca₃BN₃ ends, before relaxing and in one cell of its face, in Ca₃BN₃, Ca₃BN₃ at 2.5 Å", "Ta₂Ni ends, before relaxing and in one cell of its face, in Ta₂, Ta at 1.4 Å, Ni₂ at 2.2 Å, Ta at 3.0 Å"], "other_endings": ["in the same DFT with Ta₂Ni ending in Ta, Ni₂ at 0.8 Å, Ta at 1.6 Å, Ta₂ at 3.0 Å, which ranks 0.24 J/m² behind: electron barrier 0.01 eV, hole barrier 1.28 eV, dipole +2.23 eV and work of separation 2.65 J/m², with a bare work function of 3.92 eV for Ta₂Ni and Ta–N nearest across (its joined cell's furthest atom, of B, moved 0.34 Å; less sure, for charge in r²SCAN's own bands)", "in the same DFT with Ta₂Ni ending in Ni₂, Ta at 0.8 Å, Ta₂ at 2.2 Å, which ranks 0.91 J/m² behind: electron barrier −0.06 eV, hole barrier 1.35 eV, dipole +2.81 eV and work of separation 2.14 J/m², with a bare work function of 4.44 eV for Ta₂Ni and Ni–N nearest across (its joined cell's furthest atom, of N, moved 0.50 Å; less sure, for charge in r²SCAN's own bands and a negative barrier)"], "bonding": "shortest distance across 2.19 Å (Ta–N, the film's atom first); contacts within 1.17 times their covalent radii and 0.7 Å of both atoms' shortest: Ta–N 9.9 per nm² at 2.19–2.24 Å, Ta–B 4.9 per nm² at 2.31 Å, Ta–Ca 7.4 per nm² at 2.75–3.41 Å", "structure": {"cell_A": [[5.013, 0.0, 0.0], [0.0, 8.099, 0.0], [0.0, 0.0, 48.0]], "symbols": "Ca Ca Ca B N N N Ca Ca Ca B N N N Ca Ca Ca B N N N Ca Ca Ca B N N N Ca Ca Ca B N N N Ca Ca Ca B N N N Ca Ca Ca B N N N Ca Ca Ca B N N N Ca Ca Ca B N N N Ta Ni Ni Ta Ta Ta Ta Ni Ni Ta Ta Ta Ta Ni Ni Ta Ta Ta Ta Ni Ni Ta Ta Ta Ta Ni Ni Ta Ta Ta Ta Ni Ni Ta Ta Ta", "substrate_atoms": 63, "positions_from_the_learned_potential_A": [[0.0, 8.1, 7.21], [2.51, 2.19, 7.07], [2.51, 5.9, 7.07], [5.01, 4.04, 7.08], [2.5, 8.09, 7.18], [5.01, 2.69, 7.12], [0.0, 5.39, 7.13], [2.51, 8.1, 9.63], [0.0, 2.27, 9.58], [0.0, 5.83, 9.58], [2.51, 4.05, 9.58], [0.0, 8.1, 9.59], [2.5, 2.71, 9.59], [2.51, 5.39, 9.59], [0.0, 0.0, 12.09], [2.51, 2.25, 12.09], [2.51, 5.85, 12.09], [0.0, 4.05, 12.09], [2.51, 0.0, 12.09], [0.0, 2.7, 12.09], [0.0, 5.4, 12.09], [2.51, 0.0, 14.6], [0.0, 2.25, 14.6], [0.0, 5.85, 14.6], [2.51, 4.05, 14.6], [0.0, 0.0, 14.6], [2.51, 2.7, 14.6], [2.51, 5.4, 14.6], [0.0, 0.0, 17.1], [2.51, 2.25, 17.1], [2.51, 5.85, 17.1], [0.0, 4.05, 17.1], [2.51, 0.0, 17.1], [0.0, 2.7, 17.1], [0.0, 5.4, 17.1], [2.51, 0.0, 19.61], [0.0, 2.25, 19.61], [0.0, 5.85, 19.61], [2.51, 4.05, 19.61], [0.0, 0.0, 19.61], [2.51, 2.7, 19.61], [2.51, 5.4, 19.61], [0.0, 0.0, 22.12], [2.51, 2.25, 22.12], [2.51, 5.85, 22.12], [0.0, 4.05, 22.12], [2.51, 0.0, 22.12], [0.0, 2.7, 22.12], [0.0, 5.4, 22.12], [2.51, 0.0, 24.46], [0.0, 2.27, 24.67], [5.01, 5.83, 24.67], [2.51, 4.05, 24.56], [0.0, 0.0, 24.83], [2.51, 2.7, 24.59], [2.5, 5.4, 24.59], [0.0, 0.0, 27.34], [2.51, 2.35, 26.98], [2.5, 5.76, 26.98], [0.01, 4.05, 27.48], [2.51, 0.0, 27.88], [0.02, 2.68, 27.11], [4.99, 5.43, 27.11], [1.25, 6.08, 40.93], [1.25, 2.03, 40.47], [2.51, 0.01, 40.42], [0.0, 0.01, 39.52], [2.47, 6.71, 38.19], [0.04, 5.45, 38.19], [0.0, 0.01, 36.81], [2.51, 0.01, 36.01], [1.25, 2.03, 35.98], [1.26, 6.08, 35.16], [1.2, 0.65, 33.81], [3.81, 7.46, 33.81], [1.25, 6.03, 32.38], [1.27, 2.06, 31.59], [2.51, 0.01, 31.69], [0.0, 0.0, 30.78], [2.4, 6.81, 29.58], [5.01, 5.45, 29.33], [3.76, 2.03, 40.93], [3.76, 6.08, 40.47], [0.0, 4.06, 40.42], [2.51, 4.06, 39.52], [4.97, 2.66, 38.19], [2.55, 1.4, 38.19], [2.51, 4.06, 36.81], [0.0, 4.06, 36.01], [3.76, 6.08, 35.98], [3.76, 2.03, 35.16], [3.72, 4.69, 33.78], [1.29, 3.42, 33.78], [3.77, 2.08, 32.38], [3.75, 6.04, 31.59], [0.0, 4.06, 31.5], [2.51, 4.06, 30.4], [5.01, 2.66, 29.33], [2.62, 1.29, 29.58]], "relaxed_positions_A": [[0.0, 8.1, 7.21], [2.51, 2.19, 7.07], [2.51, 5.9, 7.07], [5.01, 4.04, 7.08], [2.5, 8.09, 7.18], [5.01, 2.69, 7.12], [0.0, 5.39, 7.13], [2.51, 8.1, 9.63], [0.0, 2.27, 9.58], [0.0, 5.83, 9.58], [2.51, 4.05, 9.58], [0.0, 8.1, 9.59], [2.5, 2.71, 9.59], [2.51, 5.39, 9.59], [0.0, 0.0, 12.09], [2.51, 2.25, 12.09], [2.51, 5.85, 12.09], [0.0, 4.05, 12.09], [2.51, 0.0, 12.09], [0.0, 2.7, 12.09], [0.0, 5.4, 12.09], [2.51, 0.0, 14.6], [0.0, 2.25, 14.6], [0.0, 5.85, 14.6], [2.51, 4.05, 14.6], [0.0, 0.0, 14.6], [2.51, 2.7, 14.6], [2.51, 5.4, 14.6], [0.0, 0.0, 17.1], [2.51, 2.25, 17.1], [2.51, 5.85, 17.1], [0.0, 4.05, 17.1], [2.51, 0.0, 17.1], [0.0, 2.7, 17.1], [0.0, 5.4, 17.1], [2.51, 0.0, 19.61], [0.0, 2.25, 19.61], [0.0, 5.85, 19.61], [2.51, 4.05, 19.61], [0.0, 0.0, 19.61], [2.51, 2.7, 19.61], [2.51, 5.4, 19.61], [0.0, 0.0, 22.12], [2.51, 2.25, 22.12], [2.51, 5.85, 22.12], [0.0, 4.05, 22.12], [2.51, 0.0, 22.12], [0.0, 2.7, 22.12], [0.0, 5.4, 22.12], [2.51, 0.0, 24.52], [0.01, 2.27, 24.68], [5.01, 5.83, 24.68], [2.51, 4.05, 24.56], [0.0, 0.0, 24.71], [2.51, 2.7, 24.56], [2.5, 5.4, 24.56], [0.0, 0.0, 27.34], [2.52, 2.36, 27.01], [2.49, 5.74, 27.01], [0.0, 4.05, 27.44], [2.51, 0.0, 27.76], [0.02, 2.67, 27.05], [4.99, 5.43, 27.05], [1.25, 6.08, 40.96], [1.25, 2.03, 40.5], [2.51, 0.0, 40.45], [-0.0, 0.01, 39.56], [2.46, 6.71, 38.22], [0.04, 5.45, 38.22], [0.0, 0.0, 36.84], [2.51, 0.0, 36.04], [1.25, 2.03, 36.02], [1.26, 6.08, 35.2], [1.22, 0.64, 33.82], [3.8, 7.46, 33.83], [1.22, 6.03, 32.37], [1.29, 2.07, 31.6], [2.51, 0.0, 31.7], [0.0, 0.0, 30.75], [2.36, 6.84, 29.54], [4.99, 5.44, 29.29], [3.76, 2.03, 40.96], [3.76, 6.08, 40.5], [0.0, 4.05, 40.45], [2.51, 4.05, 39.56], [4.97, 2.66, 38.22], [2.55, 1.4, 38.22], [2.51, 4.05, 36.84], [-0.0, 4.05, 36.04], [3.76, 6.08, 36.02], [3.76, 2.03, 35.2], [3.74, 4.68, 33.8], [1.28, 3.43, 33.8], [3.79, 2.07, 32.37], [3.73, 6.04, 31.6], [0.0, 4.05, 31.48], [2.51, 4.05, 30.41], [5.04, 2.67, 29.29], [2.66, 1.27, 29.54]], "largest_force_eV_per_A": 0.038}, "notes_on_the_results": {"warnings": ["The Fermi level has reached r²SCAN's own conduction band, whose carriers hold it back, so the barriers are less sure. The edges are read just behind the relaxed atoms.", "A negative barrier's size isn't reliable, since the edges were corrected after the charge had settled, and the k-mesh misses the band's extremum. It means that there is little or no barrier, and that the other is about the gap."]}, "run_times": ["structure search with the learned potential PET-MAD and D3 (99 atoms): 225 s on 16 vCPUs (AMD EPYC).", "r²SCAN+rVV10 potentials and edges of a bulk crystal in our DFT code (7 atoms): 4 s on 16 vCPUs (AMD EPYC).", "HSE06 band edges of a bulk crystal in our DFT code (7 atoms): 16 s on 16 vCPUs (Intel Xeon).", "r²SCAN+rVV10 relaxation of a slab in our DFT code, 7 runs (36 to 99 atoms): 39 to 275 s each on 16 vCPUs (AMD EPYC, Intel Xeon).", "r²SCAN+rVV10 single point of a slab in our DFT code, 7 runs (36 to 99 atoms): 35 to 259 s each on 16 vCPUs (AMD EPYC, Intel Xeon)."]}